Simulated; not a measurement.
{"formula": "Nb3Mn", "space_group": "Cmcm", "property": "plasma frequency and Fermi velocity", "method": {"name": "r²SCAN", "program": "The DFT code and BoltzTraP2 26.3.1", "known_error": "In our tests on 28 metals, its plasma frequencies missed the measured ones by 13% in the median and were mostly too high, most of all in the magnets Fe and FeSn, at 1.7 and 2.6 times the measured."}, "notes": ["BoltzTraP2 interpolated the bands from 2300 irreducible k-points. The sums over the Fermi surface are at 300 K, without spin–orbit coupling. The plasma frequency is Drude's, unscreened. All electrons are taken to have one mean free path λ, which isn't calculated. Correlations that make electrons heavier are left out.", "These are the figures of the magnetic order that is given, and can change much with that order.", "The remaining notes are on the crystal's structure and ground state.", "r²SCAN can give a metal moments that are too large, or that the real one lacks, and can choose the wrong order."], "structure": {"cell": {"a": 6.419, "b": 9.23, "c": 4.536}, "sites": [["Nb", "4c", 0, 0.1289, 0.25], ["Nb", "8g", 0.2498, 0.8757, 0.25], ["Mn", "4c", 0, 0.6224, 0.25]], "relaxed_in": "r²SCAN", "starting_structure": "a guess, made by putting other elements into a known structure and scaling its cell"}, "values": {"plasma_frequency_eV": 3.99, "rms_fermi_velocity_1e5_m_per_s": 3.45, "resistivity_times_mean_free_path_1e-16_ohm_m2": 11.6, "lowest_plasma_frequency_eV": 3.29, "highest_plasma_frequency_eV": 4.82, "resistivity_times_mean_free_path_along_best_axis_1e-16_ohm_m2": 7.96, "resistivity_times_mean_free_path_along_worst_axis_1e-16_ohm_m2": 17.1}, "ground_state": {"method": "r²SCAN", "program": "dft", "energy_above_hull_meV_per_atom": 75, "magnetic_order": "antiferromagnetic"}, "notes_on_the_results": {"notes": ["The plasma frequency is 4.82 eV along a, 3.71 along c and 3.29 along b, with a root mean square of 3.99. On their own k-mesh, these sums have 0.86 states per eV and atom at the Fermi level.", "The resistivity times λ is 7.96 × 10⁻¹⁶ Ω m² along a, 13.2 along c and 17.1 along b, with a harmonic mean of 11.6."]}, "run_times": {"this_property": ["r²SCAN single point with band energies, 16 runs (16 atoms, 336 k-points, spin-polarised): from 26 s (bands at 304 k-points) to 1.8 min (bands at 320 k-points) on 16 vCPUs, summing to 15 min.", "BoltzTraP2, band interpolation and Boltzmann transport, 5 runs (16 atoms, 28 bands): from 6 s (60 irreducible k-points) to 50 s (2,300 irreducible k-points) on 4 vCPUs (AMD EPYC), summing to 81 s.", "Together these used 4.2 vCPU-hours."]}}